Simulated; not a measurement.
{"formula": "NaIr4S8", "space_group": "Cm", "property": "plasma frequency and Fermi velocity", "method": {"name": "r²SCAN", "program": "The DFT code and BoltzTraP2 26.3.1", "known_error": "In our tests on 28 metals, its plasma frequencies missed the measured ones by 13% in the median and were mostly too high, most of all in the magnets Fe and FeSn, at 1.7 and 2.6 times the measured."}, "notes": ["BoltzTraP2 interpolated the bands from 644 irreducible k-points. The sums over the Fermi surface are at 300 K, without spin–orbit coupling. The plasma frequency is Drude's, unscreened. All electrons are taken to have one mean free path λ, which isn't calculated. Correlations that make electrons heavier are left out."], "values": {"plasma_frequency_eV": 1.4, "rms_fermi_velocity_1e5_m_per_s": 2.19, "resistivity_times_mean_free_path_1e-16_ohm_m2": 60.3, "lowest_plasma_frequency_eV": 0.53, "highest_plasma_frequency_eV": 2.14, "resistivity_times_mean_free_path_along_best_axis_1e-16_ohm_m2": 27.7, "resistivity_times_mean_free_path_along_worst_axis_1e-16_ohm_m2": 283}, "structure": {"cell": {"a": 15.196, "b": 3.581, "c": 10.5, "beta": 124.98}, "sites": [["Na", "2a", 0, 0, 0], ["Ir", "2a", 0.0711, 0, 0.3938], ["Ir", "2a", 0.2855, 0, 0.111], ["Ir", "2a", 0.5965, 0, 0.7522], ["Ir", "2a", 0.8073, 0, 0.4762], ["S", "2a", 0.219, 0, 0.8399], ["S", "2a", 0.2607, 0, 0.5793], ["S", "2a", 0.3421, 0, 0.3666], ["S", "2a", 0.5352, 0, 0.4977], ["S", "2a", 0.6165, 0, 0.2875], ["S", "2a", 0.6591, 0, 0.0198], ["S", "2a", 0.9011, 0, 0.157], ["S", "2a", 0.9785, 0, 0.7114]], "relaxed_in": "r²SCAN", "starting_structure": "a guess, made by putting other elements into another crystal's structure, and relaxing or resizing it with learned potentials"}, "ground_state": {"method": "r²SCAN", "program": "dft", "energy_above_hull_meV_per_atom": 0, "magnetic_order": "none"}, "notes_on_the_results": {"notes": ["The plasma frequency is 2.14 eV along b, 1.00 at 16° from the normal to the ab plane and 0.53 at 16° from a, with a root mean square of 1.40. On their own k-mesh, these sums have 0.28 states per eV and atom at the Fermi level.", "The resistivity times λ is 27.7 × 10⁻¹⁶ Ω m² along b, 99.1 at 17° from the normal to the ab plane and 283 at 17° from a, with a harmonic mean of 60.3.", "The remaining notes are on the crystal's structure and ground state.", "The ground state's Fermi level lies about 0.3 eV below a gap of about 1.0 eV, with 1 hole between them for every 13 atoms."]}, "run_times": {"this_property": ["r²SCAN single point with band energies, 5 runs (13 atoms, 216 k-points): from 19 s (bands at 95 k-points) to 61 s (bands at 320 k-points) on 16 vCPUs (Intel Xeon), summing to 3.3 min.", "BoltzTraP2, band interpolation and Boltzmann transport, 3 runs (13 atoms, 4 bands): from 3 s (95 irreducible k-points) to 4 s (644 irreducible k-points) on 4 vCPUs (AMD EPYC), summing to 10 s.", "Together these used 53 vCPU-minutes."]}}